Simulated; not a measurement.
{"subject": "Diffusion of Cu in place of N, with one N vacancy, along the Σ3 (112)[1-10] symmetric tilt boundary of TiN (rock salt)", "series": ["Vacancies, alone or with a guest, diffusing along the Σ3 (112)[1-10] symmetric tilt boundary of TiN (rock salt), in which the moving element changes", "Diffusion of Cu in place of N, with one N vacancy, along grain boundaries of TiN (rock salt), in which the boundary changes"], "method": "Plane-wave PAW r²SCAN, at a cutoff of 510 eV, with no spin–orbit coupling, zero-point energy, tunnelling or entropy. The periodic cell has 240 sites and one defect, 9.5 Å from its images. Its size is fixed, as are the atoms at its second boundary, 13.4 Å away. The perfect crystal's cell has 128 sites, and meshes that are about as dense. A learned potential proposed the defect's forms and the hops between them, some of several atoms at once, within about 4.5 Å of the boundary. An optimiser of ours then relaxed on r²SCAN's forces the forms that might be lowest, and the forms and saddles of the lowest routes, aiming at 0.03 eV/Å, on 4 k-points and with a Gaussian smearing of 0.25 eV. Those runs had no spin. It passed by those of the host's hops that the potential, corrected by the case's DFT results, put about 0.3 eV or more under their route's top. For some lesser hop it found only a path that stays under the route's top, and no saddle. Each relaxed hop was traced from end to end, in steps that move no atom by more than about 1 Å, so a short one may have no points but its ends and its top. No frequencies were calculated. Each energy is a single point on 24 k-points, with a search for lower electronic states, extrapolated from a smearing of 0.15 eV. There the program solves a few k-points and interpolates to the rest, and the search's trials take a coarser mesh. The other methods are such single points on r²SCAN's deciding structures, on 24 k-points, scaled to their own volume of TiN: PBEsol (480 eV, lengths × 0.9931) and RPBE (480 eV, lengths × 1.01). Lengths, charges and moments are r²SCAN's. A route is a chain of hops that carries Cu on without end, at least partly along the named direction, and its migration barrier is its highest point over that defect's lowest form. A guest and its vacancy or extra atom travel together, within about half the cell's width, so routes on which they part are left out. Of the host's atoms only N was sent from site to site, so forms and routes with antisites weren't sought, though any that turned up count. They could raise or lower the barrier. Each migration barrier counts from the lowest state in its own cell, so where the boundary binds the mover it can have a higher one than the crystal and still carry more.", "known_errors": "In random cases without a gap, a second search, twice as hard and on another potential, changed the easiest direction's value by 0.03 eV on average (2% of the mean value), and by over 0.1 eV in 4 of 32, and the other direction's by 0.02 eV on average (1% of the mean value), and by over 0.1 eV in 3 of 32. In tests, mostly of metals' grain boundaries, a new search in a cell of about twice the area changed the easiest direction's value by 0.15 eV on average (8% of the mean value), and by over 0.1 eV in 7 of 12, and the other direction's by 0.13 eV on average (6% of the mean value), and by over 0.1 eV in 3 of 11. One ordered boundary or interface at 0 K isn't a real one, which is more disordered and has many routes.", "lab_check": "Too few measurements could be compared to pass or fail our migration barriers in conducting compounds. The mean error of r²SCAN was 1.56 eV for 3 loosely measured activation energies of guests in films of TiN (205% of their size, with all of ours too high). Such measurements disagree widely, and a film may have open gaps between its grains.", "clean_boundary": {"method": "r²SCAN", "crystal": "rock salt", "sigma": 3, "disorientation_deg": 60.0, "energy_J_m2": 2.389, "excess_volume_A": 0.42, "roomiest_hole_radius_A": 1.92, "roomiest_hole_radius_in_the_bulk_A": 1.83, "repeat_in_coincidence_cells": 1, "found_by": "A search of 555 trials on interatomic potentials, ranked by the learned PET-MAD, varied the grains' slide, the boundary's number of atoms and its repeat, at the crystal's composition. r²SCAN relaxed the lowest candidates, and this is the lowest of those that ended soundly, or the simplest that ties with it."}, "doubts": ["Some of these results are doubtful; see the notes after them."], "in_the_perfect_crystal": [{"defect": "Cu in place of N, with one N vacancy", "searched": {"PET-MAD": {"starts": 20, "forms": 8, "paths": 25}, "r²SCAN": {"forms": 5, "paths": 2}}, "forms": [{"form": "A", "Cu": {"neighbours_A": {"Ti": [2.28, 2.29, 2.29, 2.29, 2.29, 2.29]}, "next_atom_beyond_those_A": 3.01, "Voronoi_volume_A3": 11.6, "from_the_nearest_N_site_A": 0.0}, "emptiest_N_site_before_it_was_emptied": {"neighbours_A": {"Ti": [2.12, 2.12, 2.12, 2.12, 2.12, 2.12]}, "next_atom_beyond_those_A": 2.99, "Voronoi_volume_A3": 9.5}, "nearest_atom_to_that_site_now_A": 2.18, "Cu_to_that_A": 6.69, "over_the_lowest_form_eV": {"r²SCAN": 0.0}}, {"form": "B", "Cu": {"neighbours_A": {"Ti": [2.28, 2.28, 2.29, 2.29, 2.29, 2.29]}, "next_atom_beyond_those_A": 3.0, "Voronoi_volume_A3": 11.6, "from_the_nearest_N_site_A": 0.0}, "emptiest_N_site_before_it_was_emptied": {"neighbours_A": {"Ti": [2.12, 2.12, 2.12, 2.12, 2.12, 2.12]}, "next_atom_beyond_those_A": 2.99, "Voronoi_volume_A3": 9.5}, "nearest_atom_to_that_site_now_A": 2.18, "Cu_to_that_A": 5.18, "over_the_lowest_form_eV": {"r²SCAN": 0.02}}, {"form": "C", "Cu": {"neighbours_A": {"Ti": [2.28, 2.28, 2.28, 2.29, 2.29, 2.29]}, "next_atom_beyond_those_A": 3.01, "Voronoi_volume_A3": 11.6, "from_the_nearest_N_site_A": 0.0}, "emptiest_N_site_before_it_was_emptied": {"neighbours_A": {"Ti": [2.12, 2.12, 2.12, 2.12, 2.12, 2.12]}, "next_atom_beyond_those_A": 2.99, "Voronoi_volume_A3": 9.5}, "nearest_atom_to_that_site_now_A": 2.18, "Cu_to_that_A": 7.33, "over_the_lowest_form_eV": {"r²SCAN": 0.05}}, {"form": "D", "Cu": {"neighbours_A": {"Ti": [2.26, 2.26, 2.28, 2.28, 2.34, 2.34]}, "next_atom_beyond_those_A": 2.96, "Voronoi_volume_A3": 11.8, "from_the_nearest_N_site_A": 0.09, "Bader_charge_e": -1.22}, "emptiest_N_site_before_it_was_emptied": {"neighbours_A": {"Ti": [2.12, 2.12, 2.12, 2.12, 2.12, 2.12]}, "next_atom_beyond_those_A": 2.99, "Voronoi_volume_A3": 9.5}, "nearest_atom_to_that_site_now_A": 2.17, "Cu_to_that_A": 2.9, "over_the_lowest_form_eV": {"r²SCAN": 0.09}}], "main_hops": [{"hop": 1, "between_forms": ["D", "D"], "atoms_that_move_A": [["Cu", 2.81]], "Cu_at_the_top": {"neighbours_A": {"Ti": [2.1, 2.1, 2.35, 2.35], "N": [2.11, 2.11]}, "next_atom_beyond_those_A": 3.07, "Voronoi_volume_A3": 12.3, "Bader_charge_e": -0.86}, "top_over_its_two_ends_eV": {"r²SCAN": [1.81, 1.81]}, "top_over_the_lowest_form_eV": {"r²SCAN": 1.9}}, {"hop": 2, "between_forms": ["D", "D"], "atoms_that_move_A": [["N", 3.0]], "N_at_the_top": {"neighbours_A": {"Ti": [1.87, 1.91, 2.02, 2.35], "Cu": [1.89], "N": [2.4]}, "next_atom_beyond_those_A": 3.16, "Voronoi_volume_A3": 10.4, "Bader_charge_e": -1.61}, "top_over_its_two_ends_eV": {"r²SCAN": [2.82, 2.82]}, "top_over_the_lowest_form_eV": {"r²SCAN": 2.92}}], "lowest_route_in_any_direction": {"hops_in_a_repeat": 4, "repeat_A": 3.0, "highest_hop": 2, "migration_barrier_eV": {"r²SCAN": 2.92, "PBEsol": 2.84, "RPBE": 2.56}}}], "at_the_boundary": [{"defect": "Cu in place of N, with one N vacancy", "searched": {"PET-MAD": {"starts": 107, "forms": 124, "paths": 709}, "r²SCAN": {"forms": 17, "paths": 12, "further_tops_looked_at": 5}}, "forms": [{"form": "A", "Cu": {"height_A": 0.0, "neighbours_A": {"Ti": [2.43, 2.43, 2.6, 2.6, 2.6, 2.6], "N": [2.73, 2.73]}, "next_atom_beyond_those_A": 3.28, "Voronoi_volume_A3": 14.6, "from_the_nearest_N_site_A": 1.28, "Bader_charge_e": -1.36}, "emptiest_N_site_before_it_was_emptied": {"height_A": 1.2, "neighbours_A": {"Ti": [1.99, 2.04, 2.04, 2.17, 2.17], "N": [2.4]}, "next_atom_beyond_those_A": 2.87, "Voronoi_volume_A3": 10.1}, "nearest_atom_to_that_site_now_A": 1.28, "Cu_to_that_A": 1.28, "over_the_lowest_form_eV": {"r²SCAN": 0.0}}, {"form": "B", "Cu": {"height_A": 0.25, "neighbours_A": {"N": [1.86, 2.18, 2.23], "Ti": [2.4, 2.44]}, "next_atom_beyond_those_A": 2.64, "Voronoi_volume_A3": 11.7, "from_the_nearest_N_site_A": 1.45, "Bader_charge_e": -0.31}, "emptiest_N_site_before_it_was_emptied": {"height_A": 1.2, "neighbours_A": {"Ti": [1.99, 2.04, 2.04, 2.17, 2.17], "N": [2.4]}, "next_atom_beyond_those_A": 2.87, "Voronoi_volume_A3": 10.1}, "nearest_atom_to_that_site_now_A": 2.0, "Cu_to_that_A": 3.3, "over_the_lowest_form_eV": {"r²SCAN": 0.73}}, {"form": "C", "Cu": {"height_A": 0.0, "neighbours_A": {"Ti": [2.39, 2.4, 2.52, 2.52, 2.55, 2.55]}, "next_atom_beyond_those_A": 2.96, "Voronoi_volume_A3": 14.1, "from_the_nearest_N_site_A": 0.44, "Bader_charge_e": -0.95}, "emptiest_N_site_before_it_was_emptied": {"height_A": 1.9, "neighbours_A": {"Ti": [2.05, 2.05, 2.09, 2.09, 2.2, 2.34]}, "next_atom_beyond_those_A": 2.9, "Voronoi_volume_A3": 9.8}, "nearest_atom_to_that_site_now_A": 2.16, "Cu_to_that_A": 3.3, "over_the_lowest_form_eV": {"r²SCAN": 2.48}}, {"form": "D", "Cu": {"height_A": 0.95, "neighbours_A": {"Ti": [2.24, 2.24, 2.29]}, "next_atom_beyond_those_A": 2.81, "Voronoi_volume_A3": 14.6, "from_the_nearest_N_site_A": 1.01, "Bader_charge_e": -1.71}, "emptiest_N_site_before_it_was_emptied": {"height_A": 0.0, "neighbours_A": {"Ti": [2.2, 2.2, 2.2, 2.2, 2.32, 2.32]}, "next_atom_beyond_those_A": 2.95, "Voronoi_volume_A3": 11.8}, "nearest_atom_to_that_site_now_A": 2.15, "Cu_to_that_A": 2.15, "over_the_lowest_form_eV": {"r²SCAN": 2.66}}, {"form": "E", "Cu": {"height_A": 1.45, "neighbours_A": {"N": [2.12, 2.53], "Ti": [2.53, 2.67, 2.67, 2.75, 2.84]}, "next_atom_beyond_those_A": 2.93, "Voronoi_volume_A3": 15.4, "from_the_nearest_N_site_A": 1.52, "Bader_charge_e": -0.68}, "antisites": ["Cu on Ti, 2.0 Å from the empty site"], "atoms_between_sites": ["Ti"], "element_of_the_empty_site": "N", "emptiest_N_site_before_it_was_emptied": {"height_A": 2.8, "neighbours_A": {"Ti": [2.0, 2.07, 2.14, 2.14, 2.14, 2.14]}, "next_atom_beyond_those_A": 2.91, "Voronoi_volume_A3": 9.3}, "nearest_atom_to_that_site_now_A": 2.14, "Cu_to_that_A": 2.14, "host_atoms_well_off_their_sites": 1, "over_the_lowest_form_eV": {"r²SCAN": 2.72}}, {"form": "F", "Cu": {"height_A": 1.23, "neighbours_A": {"N": [2.26, 2.36, 2.51], "Ti": [2.53, 2.61, 2.68, 2.73, 2.78]}, "next_atom_beyond_those_A": 2.92, "Voronoi_volume_A3": 14.3, "from_the_nearest_N_site_A": 1.37, "Bader_charge_e": -0.59}, "emptiest_N_site_before_it_was_emptied": {"height_A": 0.0, "neighbours_A": {"Ti": [2.2, 2.2, 2.2, 2.2, 2.32, 2.32]}, "next_atom_beyond_those_A": 2.95, "Voronoi_volume_A3": 11.8}, "nearest_atom_to_that_site_now_A": 1.79, "Cu_to_that_A": 2.84, "host_atoms_well_off_their_sites": 1, "over_the_lowest_form_eV": {"r²SCAN": 3.25}}], "main_hops": [{"hop": 1, "between_forms": ["A", "one that isn't listed"], "atoms_that_move_A": [["N", 3.03]], "N_at_the_top": {"height_A": 1.21, "neighbours_A": {"Ti": [1.84, 1.9]}, "next_atom_beyond_those_A": 2.12, "Voronoi_volume_A3": 10.2, "Bader_charge_e": -1.54}, "top_over_the_lowest_form_eV": {"r²SCAN": 2.66}}, {"hop": 2, "between_forms": ["B", "B"], "atoms_that_move_A": [["Cu", 2.94]], "Cu_at_the_top": {"height_A": 0.2, "neighbours_A": {"N": [1.96, 2.2, 2.21], "Ti": [2.21, 2.34, 2.34]}, "next_atom_beyond_those_A": 3.39, "Voronoi_volume_A3": 13.0, "Bader_charge_e": -0.08}, "top_over_its_two_ends_eV": {"r²SCAN": [1.95, 1.95]}, "top_over_the_lowest_form_eV": {"r²SCAN": 2.68}}, {"hop": 3, "between_forms": ["C", "D"], "atoms_that_move_A": [["Cu", 2.55]], "Cu_at_the_top": {"height_A": 0.29, "neighbours_A": {"Ti": [2.18, 2.18, 2.36, 2.36]}, "next_atom_beyond_those_A": 2.76, "Voronoi_volume_A3": 15.2, "Bader_charge_e": -1.47}, "top_over_its_two_ends_eV": {"r²SCAN": [1.33, 1.15]}, "top_over_the_lowest_form_eV": {"r²SCAN": 3.81}}, {"hop": 4, "between_forms": ["E", "F"], "atoms_that_move_A": [["N", 3.41]], "N_at_the_top": {"height_A": 1.32, "neighbours_A": {"Ti": [1.92, 1.95, 2.03], "Cu": [2.05]}, "next_atom_beyond_those_A": 2.45, "Voronoi_volume_A3": 11.1, "Bader_charge_e": -1.59}, "top_over_its_two_ends_eV": {"r²SCAN": [2.41, 1.88]}, "top_over_the_lowest_form_eV": {"r²SCAN": 5.13}}, {"hop": 5, "between_forms": ["one that isn't listed", "one that isn't listed"], "atoms_that_move_A": [["N", 3.01]], "N_at_the_top": {"height_A": 1.38, "neighbours_A": {"Ti": [1.82, 1.85, 2.02]}, "next_atom_beyond_those_A": 2.28, "Voronoi_volume_A3": 11.2, "Bader_charge_e": -1.55}, "top_over_the_lowest_form_eV": {"r²SCAN": 5.13}}], "lowest_route_along_[1-10]": {"hops_in_a_repeat": 5, "repeat_A": {"[1-10]": 2.99, "[11-1]": 0.0}, "highest_hop": 2, "migration_barrier_eV": {"r²SCAN": 2.68, "PBEsol": 2.58, "RPBE": 2.42}}, "lowest_route_along_[11-1]": {"hops_in_a_repeat": 18, "repeat_A": {"[1-10]": 0.0, "[11-1]": 7.33}, "highest_hop": 5, "migration_barrier_eV": {"r²SCAN": 5.13, "PBEsol": 5.08, "RPBE": 4.55}}}], "result": {"in the perfect crystal": {"migration_barrier_eV": {"r²SCAN": 2.92, "PBEsol": 2.84, "RPBE": 2.56}}, "along [1-10]": {"migration_barrier_eV": {"r²SCAN": 2.68, "PBEsol": 2.58, "RPBE": 2.42}}, "along [11-1]": {"migration_barrier_eV": {"r²SCAN": 5.13, "PBEsol": 5.08, "RPBE": 4.55}}, "segregation_energy_eV_negative_if_bound": {"r²SCAN": -4.14, "PBEsol": -3.97, "RPBE": -3.78}, "easiest_top_over_the_lowest_state_in_the_perfect_crystal_eV": {"r²SCAN": -1.46, "PBEsol": -1.38, "RPBE": -1.36}, "easiest_direction_less_the_perfect_crystal_eV": {"r²SCAN": -0.24, "PBEsol": -0.25, "RPBE": -0.14}, "agreement": "The methods agree on the sign. In r²SCAN, PBEsol and RPBE the migration barrier is lower along the boundary. They span 0.11 eV, or 44% of the largest.", "with_the_segregation_energy_counted": {"about": "That difference plus the segregation energy is the change in the activation energy of the flux that this defect carries, while it's dilute and in equilibrium with the perfect crystal. A strongly bound one soon fills its sites, and then gains less. Another defect may carry more.", "easiest_direction_less_the_perfect_crystal_eV": {"r²SCAN": -4.37, "PBEsol": -4.22, "RPBE": -3.92}, "agreement": "The methods agree on the sign. In r²SCAN, PBEsol and RPBE that flux has a lower activation energy along the boundary. They span 0.45 eV, or 10% of the largest."}, "log10_rates": {"about": "The common logarithm of (kT/h) exp(−E/kT), per second, with that migration barrier as E. The prefactor is assumed, and entropies and correlation are left out, so it may be off by a few powers of ten. It's for a defect that is already there.", "at_100_C": {"easiest direction": {"r²SCAN": -23.3, "PBEsol": -22.0, "RPBE": -19.8, "spread": 3.5}, "perfect crystal": {"r²SCAN": -26.5, "PBEsol": -25.5, "RPBE": -21.7, "spread": 4.8}}, "at_400_C": {"easiest direction": {"r²SCAN": -6.9, "PBEsol": -6.2, "RPBE": -5.0, "spread": 1.9}, "perfect crystal": {"r²SCAN": -8.7, "PBEsol": -8.1, "RPBE": -6.0, "spread": 2.7}}}}, "structures": {"of": "Cu in place of N, with one N vacancy, at the boundary, relaxed in r²SCAN", "cell_A": [[5.9852, 7.3304, 0.0], [-5.9852, 7.3304, 0.0], [0.0, 0.0, 26.7566]], "boundary_at_z_A": 13.38, "symbols": "Ti Ti Ti Ti Ti Ti Ti Ti Ti Ti Ti Ti Ti Ti Ti Ti Ti Ti Ti Ti N N N N N N N N N N N N N N N N N N N N Ti Ti Ti Ti Ti Ti Ti Ti Ti Ti Ti Ti Ti Ti Ti Ti Ti Ti Ti Ti Ti Ti Ti Ti Ti Ti Ti Ti Ti Ti Ti Ti Ti Ti Ti Ti Ti Ti Ti Ti Ti Ti Ti Ti Ti Ti Ti Ti Ti Ti Ti Ti Ti Ti Ti Ti Ti Ti Ti Ti Ti Ti Ti Ti Ti Ti Ti Ti Ti Ti Ti Ti Ti Ti Ti Ti Ti Ti Ti Ti Ti Ti Ti Ti Ti Ti Ti Ti Ti Ti Ti Ti Ti Ti Ti Ti Ti Ti Ti Ti N N N N N N N N N N N N N N N N N N N N N N N N N N N N N N N N N N N N N N N N N N N N N N N N N N N N N N N N N N N N N N N N N N N N N N N N N N N N N N N N N N N N N N N N N N N N N N N N N N Cu", "lowest_form_A": [[-2.24, 11.2, 0.0], [-0.75, 8.59, 1.25], [-2.24, 13.46, 1.82], [-2.24, 13.46, 24.94], [-0.75, 8.59, 25.5], [0.75, 3.87, 0.0], [2.24, 1.26, 1.25], [0.75, 6.13, 1.82], [0.75, 6.13, 24.94], [2.24, 1.26, 25.5], [0.75, 11.2, 0.0], [2.24, 8.59, 1.25], [0.75, 13.46, 1.82], [0.75, 13.46, 24.94], [2.24, 8.59, 25.5], [3.74, 11.2, 0.0], [5.24, 8.59, 1.25], [3.74, 13.46, 1.82], [3.74, 13.46, 24.94], [5.24, 8.59, 25.5], [-2.24, 7.58, 0.0], [-0.75, 12.22, 1.2], [-2.24, 9.83, 1.9], [-2.24, 9.83, 24.85], [-0.75, 12.22, 25.56], [0.75, 0.25, 0.0], [2.24, 4.88, 1.2], [0.75, 2.5, 1.9], [0.75, 2.5, 24.85], [2.24, 4.88, 25.56], [0.75, 7.58, 0.0], [2.24, 12.22, 1.2], [0.75, 9.83, 1.9], [0.75, 9.83, 24.85], [2.24, 12.22, 25.56], [3.74, 7.58, 0.0], [5.24, 12.22, 1.2], [3.74, 9.83, 1.9], [3.74, 9.83, 24.85], [5.24, 12.22, 25.56], [-0.75, 11.0, 2.79], [-2.24, 8.56, 3.7], [-0.75, 13.46, 4.49], [-2.24, 11.01, 5.42], [-0.75, 8.57, 6.26], [-2.25, 13.42, 7.13], [-0.75, 10.98, 7.99], [-2.24, 8.55, 8.9], [-0.73, 13.44, 9.7], [-2.25, 11.01, 10.57], [-0.66, 8.51, 11.49], [-2.25, 13.4, 12.13], [-0.47, 10.99, 13.38], [-2.25, 13.4, 14.63], [-0.66, 8.51, 15.27], [-2.25, 11.01, 16.19], [-0.74, 13.44, 17.05], [-2.24, 8.54, 17.86], [-0.75, 10.98, 18.76], [-2.25, 13.42, 19.63], [-0.75, 8.57, 20.5], [-2.24, 11.01, 21.34], [-0.75, 13.47, 22.26], [-2.24, 8.56, 23.06], [-0.75, 11.0, 23.97], [2.24, 3.67, 2.79], [0.75, 1.23, 3.7], [2.24, 6.14, 4.49], [0.74, 3.67, 5.42], [2.24, 1.24, 6.26], [0.76, 6.1, 7.12], [2.25, 3.65, 7.99], [0.75, 1.23, 8.88], [2.23, 6.11, 9.7], [0.73, 3.67, 10.59], [2.15, 1.18, 11.49], [0.72, 6.08, 12.14], [1.96, 3.66, 13.38], [0.72, 6.08, 14.62], [2.15, 1.18, 15.27], [0.73, 3.67, 16.16], [2.23, 6.11, 17.05], [0.75, 1.23, 17.88], [2.25, 3.65, 18.76], [0.76, 6.1, 19.64], [2.24, 1.24, 20.5], [0.74, 3.67, 21.34], [2.24, 6.14, 22.27], [0.75, 1.23, 23.06], [2.25, 3.67, 23.97], [2.25, 11.0, 2.78], [0.74, 8.56, 3.7], [2.24, 13.46, 4.49], [0.75, 11.0, 5.42], [2.25, 8.57, 6.26], [0.74, 13.43, 7.12], [2.24, 11.0, 7.96], [0.75, 8.56, 8.88], [2.26, 13.46, 9.68], [0.76, 11.0, 10.59], [2.25, 8.53, 11.58], [0.78, 13.41, 12.14], [2.31, 10.81, 13.38], [0.78, 13.42, 14.62], [2.25, 8.53, 15.18], [0.76, 11.0, 16.16], [2.26, 13.46, 17.08], [0.75, 8.56, 17.88], [2.24, 11.0, 18.8], [0.74, 13.43, 19.64], [2.25, 8.57, 20.5], [0.75, 11.0, 21.34], [2.24, 13.46, 22.26], [0.74, 8.56, 23.06], [2.25, 11.0, 23.97], [5.24, 11.01, 2.78], [3.74, 8.56, 3.7], [5.24, 13.46, 4.49], [3.74, 11.0, 5.41], [5.23, 8.56, 6.26], [3.74, 13.43, 7.11], [5.23, 11.0, 7.96], [3.74, 8.53, 8.88], [5.22, 13.46, 9.68], [3.74, 11.0, 10.57], [5.22, 8.53, 11.58], [3.74, 13.42, 12.13], [5.17, 10.81, 13.38], [3.74, 13.42, 14.63], [5.22, 8.53, 15.18], [3.74, 11.0, 16.18], [5.22, 13.46, 17.08], [3.74, 8.53, 17.88], [5.23, 11.0, 18.8], [3.74, 13.43, 19.65], [5.23, 8.56, 20.5], [3.74, 11.0, 21.34], [5.24, 13.46, 22.26], [3.74, 8.56, 23.06], [5.24, 11.01, 23.97], [-0.75, 14.65, 2.8], [-2.24, 12.24, 3.65], [-0.75, 9.79, 4.55], [-2.24, 14.65, 5.42], [-0.75, 12.22, 6.25], [-2.25, 9.77, 7.14], [-0.75, 7.34, 7.98], [-2.25, 12.2, 8.87], [-0.75, 9.76, 9.76], [-2.25, 7.38, 10.59], [-0.74, 12.15, 11.5], [-0.75, 14.43, 13.38], [-0.74, 12.15, 15.26], [-2.25, 7.38, 16.16], [-0.75, 9.76, 17.0], [-2.25, 12.21, 17.89], [-0.75, 7.34, 18.78], [-2.25, 9.77, 19.61], [-0.75, 12.22, 20.51], [-2.24, 14.65, 21.34], [-0.75, 9.79, 22.21], [-2.24, 12.24, 23.1], [-0.75, 14.65, 23.96], [2.25, 7.32, 2.8], [0.75, 4.91, 3.65], [2.25, 2.46, 4.55], [0.75, 7.33, 5.4], [2.24, 4.89, 6.25], [0.74, 2.44, 7.14], [2.25, 0.01, 7.98], [0.74, 4.88, 8.83], [2.24, 2.43, 9.76], [0.73, 0.02, 10.57], [2.24, 4.82, 11.5], [0.69, 2.47, 12.17], [2.25, 7.1, 13.38], [0.69, 2.47, 14.59], [2.24, 4.82, 15.26], [0.73, 0.02, 16.18], [2.24, 2.43, 17.0], [0.74, 4.88, 17.93], [2.25, 0.01, 18.78], [0.74, 2.44, 19.62], [2.24, 4.89, 20.51], [0.75, 7.33, 21.35], [2.25, 2.46, 22.21], [0.75, 4.91, 23.11], [2.25, 7.32, 23.96], [2.24, 14.65, 2.8], [0.75, 12.24, 3.65], [2.24, 9.78, 4.55], [0.75, 14.66, 5.4], [2.24, 12.23, 6.24], [0.75, 9.77, 7.14], [2.24, 7.33, 7.98], [0.75, 12.22, 8.83], [2.25, 9.76, 9.72], [0.77, 7.35, 10.57], [2.26, 12.18, 11.45], [0.8, 9.8, 12.17], [2.23, 14.39, 13.38], [0.8, 9.8, 14.59], [2.26, 12.18, 15.31], [0.76, 7.35, 16.18], [2.25, 9.76, 17.04], [0.75, 12.22, 17.93], [2.24, 7.33, 18.77], [0.75, 9.77, 19.62], [2.24, 12.23, 20.52], [0.75, 14.66, 21.35], [2.24, 9.78, 22.21], [0.75, 12.24, 23.1], [2.24, 14.65, 23.96], [5.24, 14.65, 2.8], [3.74, 12.24, 3.65], [5.24, 9.78, 4.55], [3.74, 14.66, 5.4], [5.24, 12.23, 6.24], [3.74, 9.77, 7.14], [5.24, 7.33, 7.98], [3.74, 12.22, 8.82], [5.23, 9.76, 9.72], [3.74, 7.34, 10.58], [5.22, 12.18, 11.45], [3.74, 9.79, 12.17], [5.25, 14.39, 13.38], [3.74, 9.79, 14.59], [5.22, 12.18, 15.31], [3.74, 7.34, 16.17], [5.23, 9.76, 17.04], [3.74, 12.22, 17.94], [5.24, 7.33, 18.77], [3.74, 9.77, 19.62], [5.24, 12.23, 20.52], [3.74, 14.66, 21.36], [5.24, 9.78, 22.21], [3.74, 12.24, 23.11], [5.24, 14.65, 23.96], [-2.24, 9.33, 13.38]], "top_of_the_easiest_route_A": [[-2.24, 11.2, 0.0], [-0.75, 8.59, 1.25], [-2.24, 13.46, 1.82], [-2.24, 13.46, 24.94], [-0.75, 8.59, 25.5], [0.75, 3.87, 0.0], [2.24, 1.26, 1.25], [0.75, 6.13, 1.82], [0.75, 6.13, 24.94], [2.24, 1.26, 25.5], [0.75, 11.2, 0.0], [2.24, 8.59, 1.25], [0.75, 13.46, 1.82], [0.75, 13.46, 24.94], [2.24, 8.59, 25.5], [3.74, 11.2, 0.0], [5.24, 8.59, 1.25], [3.74, 13.46, 1.82], [3.74, 13.46, 24.94], [5.24, 8.59, 25.5], [-2.24, 7.58, 0.0], [-0.75, 12.22, 1.2], [-2.24, 9.83, 1.9], [-2.24, 9.83, 24.85], [-0.75, 12.22, 25.56], [0.75, 0.25, 0.0], [2.24, 4.88, 1.2], [0.75, 2.5, 1.9], [0.75, 2.5, 24.85], [2.24, 4.88, 25.56], [0.75, 7.58, 0.0], [2.24, 12.22, 1.2], [0.75, 9.83, 1.9], [0.75, 9.83, 24.85], [2.24, 12.22, 25.56], [3.74, 7.58, 0.0], [5.24, 12.22, 1.2], [3.74, 9.83, 1.9], [3.74, 9.83, 24.85], [5.24, 12.22, 25.56], [-0.75, 11.0, 2.77], [-2.24, 8.54, 3.68], [-0.75, 13.44, 4.48], [-2.24, 10.98, 5.41], [-0.74, 8.53, 6.24], [-2.25, 13.39, 7.11], [-0.74, 10.95, 7.97], [-2.21, 8.5, 8.8], [-0.74, 13.39, 9.67], [-2.25, 10.96, 10.56], [-0.65, 8.43, 11.53], [-2.23, 13.34, 12.12], [-0.64, 10.93, 13.46], [-2.21, 13.52, 14.61], [-0.77, 8.66, 15.24], [-2.21, 11.09, 16.15], [-0.74, 13.51, 17.08], [-2.22, 8.59, 17.92], [-0.75, 11.05, 18.79], [-2.25, 13.48, 19.65], [-0.74, 8.61, 20.51], [-2.24, 11.03, 21.36], [-0.75, 13.48, 22.27], [-2.24, 8.58, 23.07], [-0.75, 11.01, 23.98], [2.24, 3.67, 2.78], [0.75, 1.21, 3.69], [2.24, 6.12, 4.48], [0.74, 3.65, 5.41], [2.24, 1.2, 6.23], [0.76, 6.06, 7.11], [2.24, 3.59, 7.98], [0.71, 1.17, 8.8], [2.24, 6.07, 9.72], [0.75, 3.63, 10.55], [2.24, 1.0, 11.04], [0.73, 6.01, 12.12], [2.24, 3.86, 13.54], [0.72, 6.19, 14.61], [2.24, 1.35, 15.51], [0.72, 3.76, 16.15], [2.24, 6.16, 17.06], [0.73, 1.26, 17.92], [2.24, 3.7, 18.78], [0.75, 6.15, 19.65], [2.25, 1.27, 20.51], [0.75, 3.7, 21.36], [2.24, 6.15, 22.27], [0.75, 1.25, 23.07], [2.25, 3.68, 23.97], [2.24, 11.0, 2.77], [0.75, 8.54, 3.7], [2.24, 13.44, 4.48], [0.75, 10.97, 5.4], [2.24, 8.53, 6.25], [0.74, 13.38, 7.08], [2.24, 10.97, 7.95], [0.75, 8.52, 8.88], [2.24, 13.33, 9.61], [0.74, 10.92, 10.59], [2.24, 8.45, 11.64], [0.75, 13.36, 12.1], [2.24, 10.79, 13.34], [0.76, 13.47, 14.62], [2.24, 8.63, 15.26], [0.76, 11.08, 16.19], [2.24, 13.5, 17.11], [0.75, 8.59, 17.89], [2.24, 11.04, 18.81], [0.75, 13.47, 19.66], [2.25, 8.6, 20.5], [0.75, 11.03, 21.36], [2.24, 13.48, 22.27], [0.75, 8.58, 23.06], [2.25, 11.01, 23.98], [5.24, 11.0, 2.77], [3.74, 8.54, 3.7], [5.24, 13.44, 4.48], [3.74, 10.96, 5.4], [5.23, 8.53, 6.24], [3.75, 13.38, 7.08], [5.23, 10.95, 7.97], [3.74, 8.52, 8.88], [5.23, 13.39, 9.67], [3.75, 10.92, 10.59], [5.14, 8.43, 11.53], [3.74, 13.36, 12.1], [5.13, 10.93, 13.46], [3.73, 13.47, 14.62], [5.25, 8.66, 15.24], [3.72, 11.08, 16.19], [5.23, 13.51, 17.08], [3.74, 8.59, 17.89], [5.24, 11.05, 18.79], [3.74, 13.47, 19.66], [5.24, 8.6, 20.51], [3.74, 11.03, 21.36], [5.24, 13.48, 22.27], [3.74, 8.58, 23.06], [5.24, 11.01, 23.98], [-0.75, 14.64, 2.79], [-2.25, 12.22, 3.65], [-0.75, 9.76, 4.54], [-2.25, 14.63, 5.4], [-0.75, 12.19, 6.23], [-2.24, 9.74, 7.1], [-0.73, 7.28, 7.96], [-2.26, 12.15, 8.84], [-0.75, 9.7, 9.73], [-2.2, 7.27, 10.5], [-0.75, 12.09, 11.48], [-0.74, 14.44, 13.31], [-2.25, 9.87, 14.46], [-0.73, 12.25, 15.29], [-2.25, 7.42, 16.2], [-0.75, 9.82, 17.03], [-2.24, 12.27, 17.93], [-0.74, 7.38, 18.8], [-2.24, 9.82, 19.64], [-0.75, 12.26, 20.52], [-2.24, 14.69, 21.36], [-0.75, 9.81, 22.22], [-2.24, 12.26, 23.12], [-0.75, 14.66, 23.96], [2.24, 7.31, 2.79], [0.75, 4.89, 3.65], [2.24, 2.43, 4.53], [0.75, 7.3, 5.4], [2.24, 4.86, 6.24], [0.74, 2.41, 7.1], [2.24, -0.05, 7.92], [0.76, 4.82, 8.85], [2.24, 2.39, 9.66], [0.7, -0.06, 10.5], [2.24, 4.74, 11.52], [2.24, 7.11, 13.34], [0.75, 2.54, 14.46], [2.24, 4.95, 15.31], [0.75, 0.09, 16.2], [2.24, 2.53, 17.08], [0.74, 4.94, 17.93], [2.24, 0.06, 18.81], [0.74, 2.49, 19.64], [2.24, 4.93, 20.52], [0.75, 7.36, 21.36], [2.24, 2.48, 22.22], [0.75, 4.93, 23.12], [2.24, 7.33, 23.96], [2.24, 14.64, 2.79], [0.75, 12.22, 3.64], [2.24, 9.76, 4.54], [0.74, 14.63, 5.38], [2.24, 12.2, 6.22], [0.75, 9.73, 7.12], [2.24, 7.29, 7.98], [0.74, 12.15, 8.8], [2.24, 9.71, 9.72], [0.75, 7.31, 10.58], [2.24, 12.1, 11.43], [0.74, 9.74, 12.19], [2.24, 14.24, 13.28], [0.76, 9.86, 14.6], [2.24, 12.25, 15.33], [0.74, 7.42, 16.19], [2.24, 9.82, 17.04], [0.75, 12.27, 17.94], [2.24, 7.38, 18.78], [0.75, 9.81, 19.63], [2.24, 12.26, 20.53], [0.75, 14.69, 21.37], [2.24, 9.81, 22.22], [0.75, 12.26, 23.12], [2.24, 14.66, 23.96], [5.24, 14.64, 2.79], [3.74, 12.22, 3.64], [5.24, 9.76, 4.54], [3.74, 14.63, 5.38], [5.24, 12.19, 6.23], [3.74, 9.73, 7.12], [5.22, 7.28, 7.96], [3.75, 12.15, 8.8], [5.24, 9.71, 9.73], [3.73, 7.31, 10.58], [5.24, 12.09, 11.48], [3.75, 9.74, 12.19], [5.22, 14.44, 13.31], [3.73, 9.86, 14.6], [5.22, 12.25, 15.29], [3.74, 7.42, 16.19], [5.24, 9.82, 17.03], [3.74, 12.27, 17.94], [5.23, 7.38, 18.8], [3.74, 9.81, 19.63], [5.24, 12.26, 20.52], [3.74, 14.69, 21.37], [5.24, 9.81, 22.22], [3.74, 12.26, 23.12], [5.24, 14.66, 23.96], [-3.74, 8.87, 13.18]]}, "notes_on_the_results": {"doubts": ["For Cu in place of N, with one N vacancy, at the boundary: its route along [11-1] passes a form with an atom on another element's site, and such routes weren't sought systematically."]}, "run_times": ["search for forms and paths on the learned potential PET-MAD (239 atoms): 12,908 s on 16 vCPUs (AMD EPYC).", "r²SCAN relaxations of forms, paths and saddles in the DFT code, 34 runs (239 atoms): 318 to 3,898 s each on 16 vCPUs (AMD EPYC, Intel Xeon).", "search for forms and paths on the learned potential PET-MAD, 10 runs (127 to 239 atoms): 2 to 1,123 s each on 8 vCPUs (AMD EPYC, Intel Xeon).", "r²SCAN single point, with a search for lower electronic states, in the DFT code, 18 runs (127 to 240 atoms): 28 to 75 s each on one H200.", "PBEsol stresses of the perfect crystal, for its lattice, in the DFT code (2 atoms): 5 s on 16 vCPUs (AMD EPYC).", "PBEsol single point, with a search for lower electronic states, in the DFT code, 8 runs (127 to 239 atoms): 20 to 37 s each on one H200.", "RPBE stresses of the perfect crystal, for its lattice, in the DFT code (2 atoms): 5 s on 16 vCPUs (AMD EPYC).", "RPBE single point, with a search for lower electronic states, in the DFT code, 8 runs (127 to 239 atoms): 19 to 33 s each on one H200.", "r²SCAN single point, with a search for lower electronic states, in the DFT code, in which at least one calculation stopped for want of memory (240 atoms): 1,612 s on 16 vCPUs (AMD EPYC).", "PBEsol single point, with a search for lower electronic states, in the DFT code, 2 runs (128 to 240 atoms): 151 to 1,224 s each on 16 vCPUs (AMD EPYC).", "RPBE single point, with a search for lower electronic states, in the DFT code, 2 runs (128 to 240 atoms): 141 to 1,173 s each on 16 vCPUs (AMD EPYC).", "r²SCAN relaxations of forms, paths and saddles in the DFT code, 6 runs (127 atoms): 331 to 1,203 s each on 8 vCPUs (AMD EPYC, Intel Xeon).", "r²SCAN single point, with a search for lower electronic states, in the DFT code (128 atoms): 316 s on 16 vCPUs (AMD EPYC)."]}